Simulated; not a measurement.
{"material": "amorphous Al₄₃Si₂₉Ta₂₈ oxide", "family": "silicate, aluminate and oxynitride glasses", "design": {"Al": 43, "Mg": 0, "Sr": 0, "La": 0, "Y": 0, "Sc": 0, "Ta": 28, "Ti": 0, "nitrogen": 0}, "nominal_atomic_percent": {"Al": 14.7, "Si": 9.91, "Ta": 9.57, "O": 65.81}, "method": "One small cell of this glass, which a learned potential quenched from the melt. r²SCAN in the DFT code relaxed the atoms without spin, in a cell whose volume the potential had set, and HSE06 was run on the result. A gap lies between a cell's highest filled and lowest empty levels at Γ, so tail and defect states count. The formation energy is from the elements' crystals and O₂ and N₂ molecules, with no correction. The quench is many orders of magnitude faster than any real melt's, and the glass has no hydrogen or pores, so a deposited film may be denser or lighter. This composition may crystallise or unmix when it is really melted.", "check_against_measurements": "None of these values has been checked against measurements.", "atoms_in_the_cell": {"Al": 12, "O": 54, "Si": 8, "Ta": 8}, "shows_crystalline_order": false, "formation_energy_ev_per_atom": -3.0, "r2scan_gap_ev": 3.871, "hse06_gap_ev": 5.028, "relaxation": {"converged": true, "steps": 12, "energy_change_ev": -0.184, "largest_force_left_ev_per_angstrom": 0.049}, "structure_from_the_learned_potential": {"cubic_cell_side_angstrom": 10.558, "positions_angstrom": {"Al": [[2.155, 0.941, 1.026], [1.07, 3.002, 9.791], [9.633, 5.286, 3.256], [0.265, 3.617, 5.889], [0.598, 9.399, 6.425], [1.629, 5.662, 3.936], [3.299, 4.577, 8.954], [7.367, 6.372, 8.489], [6.663, 8.746, 6.242], [3.607, 8.779, 1.791], [6.269, 4.011, 7.194], [9.066, 8.829, 8.155]], "O": [[7.968, 1.81, 8.541], [0.83, 0.941, 10.246], [6.924, 10.512, 6.352], [7.536, 4.349, 8.516], [2.936, 6.072, 5.049], [10.455, 7.994, 7.435], [6.876, 7.727, 1.992], [1.029, 10.439, 1.952], [9.07, 1.363, 1.441], [7.569, 8.062, 7.64], [1.849, 7.373, 8.956], [2.201, 8.095, 2.497], [0.263, 4.565, 4.398], [4.289, 9.771, 3.024], [0.213, 9.206, 4.695], [7.677, 3.17, 0.327], [7.254, 8.299, 4.662], [9.437, 10.207, 7.044], [9.564, 2.375, 6.047], [5.564, 6.502, 4.002], [1.485, 4.829, 9.344], [3.938, 4.471, 0.064], [8.101, 5.978, 3.607], [1.333, 0.376, 6.799], [9.533, 4.072, 2.007], [6.322, 5.786, 7.024], [9.636, 8.942, 1.744], [2.751, 0.749, 4.6], [3.323, 10.126, 0.503], [6.947, 2.722, 6.083], [4.997, 3.672, 2.825], [6.581, 6.908, 9.965], [5.169, 4.219, 5.481], [0.26, 6.673, 3.213], [3.426, 1.61, 2.23], [2.459, 4.91, 2.614], [5.266, 1.326, 4.18], [9.927, 3.249, 9.472], [0.194, 5.036, 6.972], [4.723, 1.089, 9.43], [5.924, 9.474, 0.092], [1.899, 2.766, 0.825], [1.814, 2.85, 5.933], [4.484, 7.57, 0.962], [4.856, 3.47, 8.169], [2.208, 8.514, 6.463], [2.638, 2.75, 8.849], [4.127, 9.203, 8.734], [9.16, 6.402, 9.01], [3.684, 5.901, 7.729], [3.789, 1.35, 6.906], [9.269, 9.612, 9.718], [7.568, 2.773, 3.08], [4.966, 7.951, 6.408]], "Si": [[7.014, 7.174, 3.529], [8.33, 3.194, 9.382], [8.496, 2.894, 1.718], [4.59, 10.116, 9.975], [6.031, 7.837, 0.584], [3.921, 0.667, 3.52], [4.029, 2.06, 8.316], [2.349, 1.349, 6.068]], "Ta": [[8.285, 1.195, 6.791], [4.718, 6.12, 5.632], [3.255, 7.847, 7.766], [0.492, 8.642, 2.979], [0.333, 6.207, 8.384], [3.443, 3.716, 1.675], [6.079, 2.963, 4.233], [9.995, 10.507, 0.625]]}}, "structure_relaxed_by_dft": {"cubic_cell_side_angstrom": 10.558, "positions_angstrom": {"Al": [[2.102, 0.853, 1.065], [1.11, 3.213, 9.767], [9.635, 5.293, 3.232], [0.286, 3.609, 5.878], [0.596, 9.409, 6.448], [1.624, 5.667, 3.883], [3.335, 4.629, 8.934], [7.352, 6.389, 8.453], [6.654, 8.754, 6.195], [3.657, 8.752, 1.875], [6.278, 4.01, 7.154], [9.024, 8.896, 8.145]], "O": [[7.962, 1.792, 8.532], [0.863, 0.592, 10.302], [6.916, 10.512, 6.34], [7.584, 4.326, 8.459], [2.933, 6.046, 4.992], [10.426, 8.021, 7.461], [6.893, 7.7, 1.969], [1.005, 10.436, 2.115], [9.098, 1.376, 1.43], [7.571, 8.066, 7.606], [1.855, 7.435, 8.947], [2.272, 8.103, 2.659], [0.261, 4.573, 4.395], [4.381, 9.789, 3.054], [0.183, 9.19, 4.731], [7.722, 3.2, 0.291], [7.277, 8.277, 4.632], [9.436, 10.259, 7.053], [9.587, 2.372, 6.053], [5.561, 6.498, 4.007], [1.511, 4.948, 9.377], [3.92, 4.431, 0.072], [8.072, 5.927, 3.583], [1.351, 0.372, 6.82], [9.574, 4.065, 1.987], [6.306, 5.785, 7.02], [9.692, 8.852, 1.741], [2.795, 0.708, 4.643], [3.339, 10.081, 0.584], [6.98, 2.741, 6.025], [4.946, 3.711, 2.82], [6.529, 6.912, 9.921], [5.153, 4.217, 5.491], [0.259, 6.677, 3.184], [3.396, 1.6, 2.259], [2.378, 4.859, 2.525], [5.28, 1.392, 4.17], [9.968, 3.204, 9.436], [0.199, 5.04, 6.989], [4.624, 1.129, 9.523], [5.909, 9.467, 0.094], [1.876, 2.676, 0.749], [1.834, 2.837, 5.927], [4.49, 7.541, 0.993], [4.888, 3.473, 8.19], [2.207, 8.478, 6.479], [2.616, 2.845, 8.788], [4.109, 9.258, 8.744], [9.161, 6.377, 9.025], [3.664, 5.923, 7.696], [3.795, 1.347, 6.959], [9.126, 9.625, 9.739], [7.547, 2.827, 3.018], [4.974, 7.937, 6.37]], "Si": [[7.019, 7.158, 3.509], [8.358, 3.191, 9.347], [8.521, 2.903, 1.685], [4.565, 10.127, 10.021], [6.024, 7.828, 0.575], [3.947, 0.67, 3.536], [4.015, 2.093, 8.352], [2.378, 1.332, 6.095]], "Ta": [[8.274, 1.219, 6.773], [4.703, 6.13, 5.617], [3.254, 7.875, 7.803], [0.541, 8.672, 3.019], [0.307, 6.252, 8.358], [3.403, 3.659, 1.656], [6.079, 3.03, 4.194], [9.945, 10.431, 0.644]]}}, "run_times": ["a learned potential's quench at 7 K/ps in LAMMPS, 4 melts to a run, 4 runs (398 to 403 atoms): 3,823 to 4,109 s each on 4 vCPUs (AMD EPYC).", "a learned potential's quench of 6 small cells in LAMMPS (82 atoms): 239 s on 4 vCPUs (AMD EPYC).", "r²SCAN relaxation, 6 runs (82 atoms): 24 to 97 s each on 16 vCPUs (AMD EPYC, Intel Xeon).", "r²SCAN single point, 6 runs (82 atoms): 6 to 18 s each on 16 vCPUs (AMD EPYC, Intel Xeon).", "HSE06 single point, 6 runs (82 atoms): 15 to 27 s each on 16 vCPUs (AMD EPYC, Intel Xeon)."]}